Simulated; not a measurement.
{"formula": "AgMgP2O7", "space_group": "C2", "property": "effective masses", "method": {"name": "r²SCAN without spin–orbit coupling or phonons, as the bare bands' conductivity masses, averaged over each edge's carriers at 300 K", "program": "The DFT code and BoltzTraP2 26.3.1", "known_error": "We have no test on magnets or on bands as narrow as its electrons' and holes', whose masses depend strongly on the functional, and whose real carriers often hop as small polarons."}, "notes": ["A carrier's mass is the harmonic mean over directions.", "The distance to the next band is the least at one k-point, among the states within 0.1 eV of the edge.", "The moments are held in their order, which a real crystal may have lost at 300 K. Another order, even of nearly the same energy, can halve or double a heavy mass.", "The remaining notes are on the crystal's structure and ground state.", "r²SCAN can choose the wrong magnetic order, or give one to a crystal that really has none."], "caution": "Some of these results are doubtful; see the notes after them.", "values": {"electron_mass_mₑ": 9.2, "electron_masses_by_direction_mₑ": {"at 24° from [101]": 5.0, "along b": 10, "at 2° from [10−1]": 34}, "electron_density_of_states_mass_mₑ": 9.6, "effective_density_of_conduction_states_at_300_K_per_cm3": 7.4e+20, "distance_to_the_next_conduction_band_of_its_spin_eV": 4.72, "hole_mass_mₑ": 13, "hole_masses_by_direction_mₑ": {"along b": 8.5, "at 22° from [101]": 11, "along [10−1]": 43}, "hole_density_of_states_mass_mₑ": 13, "effective_density_of_valence_states_at_300_K_per_cm3": 1.2e+21, "distance_to_the_next_valence_band_of_its_spin_eV": 0.17}, "structure": {"cell": {"a": 6.718, "b": 8.455, "c": 4.556, "beta": 104.14}, "sites": [["Ag", "2a", 0, 0, 0], ["Mg", "2a", 0, 0.6193, 0], ["P", "4c", 0.2033, 0.2958, 0.4123], ["O", "2b", 0, 0.2341, 0.5], ["O", "4c", 0.1323, 0.8003, 0.2883], ["O", "4c", 0.1698, 0.4532, 0.2589], ["O", "4c", 0.2457, 0.1609, 0.2095]], "relaxed_in": "r²SCAN", "starting_structure": "a guess, made by putting other elements into another crystal's structure, and relaxing or resizing it with learned potentials"}, "ground_state": {"method": "r²SCAN", "program": "dft", "energy_above_hull_meV_per_atom": 1, "magnetic_order": "antiferromagnetic"}, "notes_on_the_results": {"notes": ["The gap of these bands, 0.83 eV, is well under HSE06's, 2.22, so their edges may be other states than the real ones, or have other shapes.", "The magnetic cell is twice as large as the crystal's primitive cell. That folds the bands, so the next band can be the same one, brought from another wavevector.", "The remaining notes are on the crystal's structure and ground state.", "Without a U, the gap in r²SCAN of a compound with moments on an open d shell can be several times too narrow."]}, "run_times": {"this_property": ["r²SCAN single point with band energies, 4 runs (22 atoms, 180 k-points, spin-polarised): from 35 s (bands at 74 k-points) to 91 s (bands at 320 k-points) on 16 vCPUs (AMD EPYC), summing to 5.0 min.", "BoltzTraP2, band interpolation and Boltzmann transport (22 atoms, 10 bands, 334 irreducible k-points): 5 s on 4 vCPUs (AMD EPYC).", "Together these used 81 vCPU-minutes."]}}